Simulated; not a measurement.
{"formula": "K2Li2GeO4", "space_group": "P-1", "property": "orbital make-up of the electronic states", "method": {"name": "r²SCAN, with Löwdin's projections of the states", "program": "our DFT code", "known_error": "In our tests on 61 crystals, our DFT code and VASP agreed within 0.05 eV on a centre and 1 point on a share nine times in ten, but another choice of orbitals often changes a share by 10 to 60% of itself, and typically moves a centre by 0.1 eV, or by 0.3 for an early metal's d and 0.7 for a metal's p."}, "notes": ["Our DFT code projects the states on free atoms' orbitals, made orthogonal by Löwdin's method, and our own script averages over energy, so counts and shares are approximate.", "A shell's centre is the mean energy of the middle 80% of its filled states, over all its element's atoms, and its marks are the means around their 10% and 90% points. Its count includes its share of the bonds, so a formally empty shell has one too.", "What a shell has below the lowest energy that is counted, as in the 2s bands of N, O and F, is left out, so its count can be short.", "Energies are from the valence-band top, and states are counted down to −12 eV, or −17 for K 3p and Ge 4s. A shell may have gaps between its marks, so its centre is a mean and needn't be a level. Weight in a distant band can pull a mark far out, and the centre too.", "The shares of the highest filled and the lowest empty state are means over any states that are degenerate with them. Those within 0.3 eV can differ, since a flatter band nearby can outweigh that state.", "The remaining notes are on the crystal's structure and ground state.", "The gap in r²SCAN is typically 20 to 30% too narrow, by our tests."], "caution": "Some of these results are doubtful; see the notes after them.", "structure": {"cell": {"a": 5.513, "b": 5.659, "c": 8.49, "alpha": 82.73, "beta": 72.33, "gamma": 83.05}, "sites": [["K", "2i", 0.0284, 0.1524, 0.2689], ["K", "2i", 0.2837, 0.7269, 0.0247], ["Li", "2i", 0.1947, 0.5921, 0.4192], ["Li", "2i", 0.4245, 0.1856, 0.4392], ["Ge", "2i", 0.3523, 0.311, 0.735], ["O", "2i", 0.1269, 0.3598, 0.6197], ["O", "2i", 0.2238, 0.1967, 0.9389], ["O", "2i", 0.3907, 0.8723, 0.3905], ["O", "2i", 0.4973, 0.4286, 0.2687]], "relaxed_in": "r²SCAN", "starting_structure": "a guess, made by putting other elements into another crystal's structure, and relaxing or resizing it with learned potentials"}, "values": {"filled_shells": {"K 3p": {"electrons_per_atom": 6.0, "centre_eV": -12.07, "lower_mark_eV": -12.5, "upper_mark_eV": -11.6}, "Ge 4s": {"electrons_per_atom": 0.6, "centre_eV": -5.91, "lower_mark_eV": -6.3, "upper_mark_eV": -5.8}, "Ge 4p": {"electrons_per_atom": 1.0, "centre_eV": -3.08, "lower_mark_eV": -3.5, "upper_mark_eV": -2.3}, "O 2p": {"electrons_per_atom": 5.2, "centre_eV": -1.43, "lower_mark_eV": -3.9, "upper_mark_eV": -0.3}}, "shares_within_0.3_eV_of_the_valence_band_top_percent": {"O 2p": 97, "the rest": 3}, "shares_within_0.3_eV_of_the_conduction_band_bottom_percent": {"O 2p": 9, "Ge 4s": 5, "Ge 4p": 1, "the rest": 85}, "shares_of_the_highest_filled_state_percent": {"O 2p": 98, "the rest": 2}, "shares_of_the_lowest_empty_state_percent": {"O 2p": 6, "Ge 4s": 5, "Ge 4p": 1, "the rest": 88}}, "ground_state": {"method": "r²SCAN", "program": "our DFT code", "energy_above_hull_meV_per_atom": 2, "magnetic_order": "none"}, "notes_on_the_results": {"notes": ["The highest energy at which K 3p holds most of the states is −11.42 eV, and the next band begins 5.30 eV above that.", "The rest of the states lies in shells that aren't named, such as most elements' outer s, or in no orbital, as between the atoms. At the conduction-band bottom it is so large that the named shells are a poor description. Most metals' empty p shells aren't projected on, so their neighbours' counts and shares take in part of that weight."]}, "run_times": {"this_property": ["Our DFT code, r²SCAN single point with density of states (18 atoms, 75 k-points, 770-point k-mesh for the density of states): 82 s on 16 vCPUs (Intel Xeon)."]}}